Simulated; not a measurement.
{"formula": "Zr5Ir2Bi2", "space_group": "Cmce", "property": "plasma frequency and Fermi velocity", "method": {"name": "r²SCAN", "program": "The DFT code and BoltzTraP2 26.3.1", "known_error": "In our tests on 28 metals, its plasma frequencies missed the measured ones by 13% in the median and were mostly too high, most of all in the magnets Fe and FeSn, at 1.7 and 2.6 times the measured."}, "notes": ["BoltzTraP2 interpolated the bands from 620 irreducible k-points. The sums over the Fermi surface are at 300 K, without spin–orbit coupling. The plasma frequency is Drude's, unscreened. All electrons are taken to have one mean free path λ, which isn't calculated. Correlations that make electrons heavier are left out."], "values": {"plasma_frequency_eV": 2.31, "rms_fermi_velocity_1e5_m_per_s": 2.44, "resistivity_times_mean_free_path_1e-16_ohm_m2": 24.5, "lowest_plasma_frequency_eV": 1.86, "highest_plasma_frequency_eV": 2.56, "resistivity_times_mean_free_path_along_best_axis_1e-16_ohm_m2": 19.8, "resistivity_times_mean_free_path_along_worst_axis_1e-16_ohm_m2": 35.8}, "structure": {"cell": {"a": 14.762, "b": 7.434, "c": 7.559}, "sites": [["Zr", "4a", 0, 0, 0], ["Zr", "16g", 0.1134, 0.1575, 0.3365], ["Ir", "8f", 0, 0.1402, 0.6297], ["Bi", "8d", 0.2089, 0, 0]], "relaxed_in": "r²SCAN", "starting_structure": "a guess, made by putting other elements into another crystal's structure, and relaxing or resizing it with learned potentials"}, "ground_state": {"method": "r²SCAN", "program": "dft", "energy_above_hull_meV_per_atom": 0, "magnetic_order": "none"}, "notes_on_the_results": {"notes": ["The plasma frequency is 2.56 eV along b, 2.45 along c and 1.86 along a, with a root mean square of 2.31. On their own k-mesh, these sums have 0.79 states per eV and atom at the Fermi level.", "The resistivity times λ is 19.8 × 10⁻¹⁶ Ω m² along b, 22.7 along c and 35.8 along a, with a harmonic mean of 24.5."]}, "run_times": {"this_property": ["r²SCAN single point with band energies, 7 runs (18 atoms, 144 k-points): from 14 s (bands at 100 k-points) to 63 s (bands at 620 k-points) on 16 vCPUs (AMD EPYC), summing to 4.0 min.", "BoltzTraP2, band interpolation and Boltzmann transport, 4 runs (18 atoms, 9 bands): from 3 s (42 irreducible k-points) to 4 s (620 irreducible k-points) on 4 vCPUs (AMD EPYC), summing to 13 s.", "Together these used 65 vCPU-minutes."]}}